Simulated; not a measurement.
{"series": "Paramagnetic pairs with an interstitial H in β-Si₃N₄, at the charge -1", "what_changes": "its partner (a small v is a vacancy)", "about": "These values are gathered from the members' own records, and the series may have further members that aren't given here. A pair of members is compared in the methods that have both. The methods disagree on it if two put it in opposite orders, each by more than any stated margin, and it's otherwise too close to tell if one is within that margin. Signs are counted likewise. A percentage is null where the mean size is within the margin. Agreement between methods doesn't show that they're right.", "quantities": [{"quantity": "the principal hyperfine coupling of ¹⁴N, for the shell and along the axis where it's largest in HSE06, in MHz", "methods_and_checks": ["These are calculated by DFT in VASP, in HSE06, a dielectric-dependent PBE0, r²SCAN and PBEsol, all at HSE06's static structure, with no spin–orbit coupling. Even in the hybrids, a small isotropic part can be off by tens of per cent or more for that reason, as each record's tests on radicals show. Each cell has one k-point. For the same spin density a coupling goes as 1/S. Against measured couplings, HSE06's median error in size was 7% for nuclei other than transition-metal guests' own, which passed our check, and 39% for those, which missed it: d³ and d⁵ ions were too small, and the d⁷ and d⁸ ions of Co, Ni and Cu too large."], "members": [{"member": "Al_Si, S = 1/2", "note": "never the lowest charge", "HSE06": 16.1, "DD-PBE0": 16.1, "r²SCAN": 19.0, "PBEsol": 15.3}, {"member": "B_Si, S = 1/2", "note": "never the lowest charge", "HSE06": 14.9, "DD-PBE0": 14.9, "r²SCAN": 17.9, "PBEsol": 13.9}, {"member": "C_N, S = 1/2", "note": "on site 2 of N's 2 kinds (3 Si at a mean 1.74 Å in the crystal); never the lowest charge", "HSE06": 61.6, "DD-PBE0": 61.7, "r²SCAN": 64.9, "PBEsol": 53.9}, {"member": "H_i, S = 1/2", "note": "never the lowest charge", "HSE06": 70.0, "DD-PBE0": 70.2, "r²SCAN": 73.4, "PBEsol": 62.1}, {"member": "P_Si, S = 1/2", "note": "never the lowest charge", "HSE06": 38.3, "DD-PBE0": 38.3, "r²SCAN": 41.3, "PBEsol": 34.0}, {"member": "Si_N, S = 1/2", "note": "on site 2 of N's 2 kinds (3 Si at a mean 1.74 Å in the crystal); never the lowest charge", "HSE06": 16.7, "DD-PBE0": 16.7, "r²SCAN": 18.0, "PBEsol": 16.8}, {"member": "v_N, S = 1/2", "note": "on site 2 of N's 2 kinds (3 Si at a mean 1.74 Å in the crystal); never the lowest charge", "HSE06": 41.2, "DD-PBE0": 41.3, "r²SCAN": 43.5, "PBEsol": 38.9}], "agreement": {"margin": 1.0, "all methods": {"on_each_member's_sign": {"agree": 7, "disagree": 0}, "on_each_pair's_order": {"agree": 19, "disagree": 0, "too_close_to_tell": 2}}, "DD-PBE0 against HSE06": {"on_each_member's_sign": {"agree": 7, "disagree": 0}, "on_each_pair's_order": {"agree": 20, "disagree": 0, "too_close_to_tell": 1}, "mean_difference": 0.0571, "mean_absolute_difference_as_percent_of_the_mean_size": 0.2, "mean_absolute_difference_in_changes_between_members_as_percent_of_their_mean_size": 0.3}, "r²SCAN against HSE06": {"on_each_member's_sign": {"agree": 7, "disagree": 0}, "on_each_pair's_order": {"agree": 19, "disagree": 0, "too_close_to_tell": 2}, "mean_difference": 2.74, "mean_absolute_difference_as_percent_of_the_mean_size": 7.4, "mean_absolute_difference_in_changes_between_members_as_percent_of_their_mean_size": 3.0}, "PBEsol against HSE06": {"on_each_member's_sign": {"agree": 7, "disagree": 0}, "on_each_pair's_order": {"agree": 20, "disagree": 0, "too_close_to_tell": 1}, "mean_difference": -3.41, "mean_absolute_difference_as_percent_of_the_mean_size": 9.3, "mean_absolute_difference_in_changes_between_members_as_percent_of_their_mean_size": 14.6}}}, {"quantity": "the principal hyperfine coupling of ²⁹Si, for the shell and along the axis where it's largest in HSE06, in MHz", "methods_and_checks": ["These are calculated by DFT in VASP, in HSE06, a dielectric-dependent PBE0, r²SCAN and PBEsol, all at HSE06's static structure, with no spin–orbit coupling. Even in the hybrids, a small isotropic part can be off by tens of per cent or more for that reason, as each record's tests on radicals show. Each cell has one k-point. For the same spin density a coupling goes as 1/S. Against measured couplings, HSE06's median error in size was 7% for nuclei other than transition-metal guests' own, which passed our check, and 39% for those, which missed it: d³ and d⁵ ions were too small, and the d⁷ and d⁸ ions of Co, Ni and Cu too large."], "members": [{"member": "Al_Si, S = 1/2", "note": "never the lowest charge", "HSE06": -3.06, "DD-PBE0": -3.1, "r²SCAN": -3.62, "PBEsol": -3.01}, {"member": "B_Si, S = 1/2", "note": "never the lowest charge", "HSE06": -3.87, "DD-PBE0": -3.91, "r²SCAN": -4.68, "PBEsol": -4.32}, {"member": "C_N, S = 1/2", "note": "on site 2 of N's 2 kinds (3 Si at a mean 1.74 Å in the crystal); never the lowest charge", "HSE06": -138.0, "DD-PBE0": -137.0, "r²SCAN": -146.0, "PBEsol": -139.0}, {"member": "H_i, S = 1/2", "note": "never the lowest charge", "HSE06": -128.0, "DD-PBE0": -128.0, "r²SCAN": -139.0, "PBEsol": -119.0}, {"member": "P_Si, S = 1/2", "note": "never the lowest charge", "HSE06": -36.6, "DD-PBE0": -36.6, "r²SCAN": -37.9, "PBEsol": -41.2}, {"member": "Si_N, S = 1/2", "note": "on site 2 of N's 2 kinds (3 Si at a mean 1.74 Å in the crystal); never the lowest charge", "HSE06": -512.0, "DD-PBE0": -512.0, "r²SCAN": -500.0, "PBEsol": -474.0}, {"member": "v_N, S = 1/2", "note": "on site 2 of N's 2 kinds (3 Si at a mean 1.74 Å in the crystal); never the lowest charge", "HSE06": -590.0, "DD-PBE0": -589.0, "r²SCAN": -602.0, "PBEsol": -566.0}], "agreement": {"margin": 1.0, "all methods": {"on_each_member's_sign": {"agree": 7, "disagree": 0}, "on_each_pair's_order": {"agree": 20, "disagree": 0, "too_close_to_tell": 1}}, "DD-PBE0 against HSE06": {"on_each_member's_sign": {"agree": 7, "disagree": 0}, "on_each_pair's_order": {"agree": 20, "disagree": 0, "too_close_to_tell": 1}, "mean_difference": 0.274, "mean_absolute_difference_as_percent_of_the_mean_size": 0.1, "mean_absolute_difference_in_changes_between_members_as_percent_of_their_mean_size": 0.2}, "r²SCAN against HSE06": {"on_each_member's_sign": {"agree": 7, "disagree": 0}, "on_each_pair's_order": {"agree": 20, "disagree": 0, "too_close_to_tell": 1}, "mean_difference": -3.1, "mean_absolute_difference_as_percent_of_the_mean_size": 3.2, "mean_absolute_difference_in_changes_between_members_as_percent_of_their_mean_size": 3.5}, "PBEsol against HSE06": {"on_each_member's_sign": {"agree": 7, "disagree": 0}, "on_each_pair's_order": {"agree": 20, "disagree": 0, "too_close_to_tell": 1}, "mean_difference": 9.29, "mean_absolute_difference_as_percent_of_the_mean_size": 5.5, "mean_absolute_difference_in_changes_between_members_as_percent_of_their_mean_size": 6.5}}}]}